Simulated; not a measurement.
{"formula": "Sr2Ca3As4", "space_group": "P2_1/c", "property": "orbital make-up of the electronic states", "method": {"name": "r²SCAN+rVV10, with Löwdin's projections of the states", "program": "our DFT code", "known_error": "In our tests on 61 crystals, our DFT code and VASP agreed within 0.05 eV on a centre and 1 point on a share nine times in ten, but another choice of orbitals often changes a share by 10 to 60% of itself, and typically moves a centre by 0.1 eV, or by 0.3 for an early metal's d and 0.7 for a metal's p."}, "notes": ["Our DFT code projects the states on free atoms' orbitals, made orthogonal by Löwdin's method, and our own script averages over energy, so counts and shares are approximate.", "A shell's centre is the mean energy of the middle 80% of its filled states, over all its element's atoms, and its marks are the means around their 10% and 90% points. Its count includes its share of the bonds, so a formally empty shell has one too.", "Energies are from the valence-band top, and states are counted down to −17 eV. A shell may have gaps between its marks, so its centre is a mean and needn't be a level. Weight in a distant band can pull a mark far out, and the centre too.", "The shares of the highest filled and the lowest empty state are means over any states that are degenerate with them. Those within 0.3 eV can differ, since a flatter band nearby can outweigh that state.", "The rest of the states lies in shells that aren't named, such as most elements' outer s, or in no orbital, as between the atoms. Most metals' empty p shells aren't projected on, so their neighbours' counts and shares take in part of that weight.", "The empty d shells of Sr and Ca are projected on for the shares, and not for the counts.", "The d shells of Sr and Ca are wide enough to take in part of the neighbours' states, so their weight in the filled states can be too high."], "caution": "The crystal's structure or ground state is in some doubt; see the notes after the results.", "values": {"filled_shells": {"As 4s": {"electrons_per_atom": 1.8, "centre_eV": -9.79, "lower_mark_eV": -11.8, "upper_mark_eV": -8.6}, "As 4p": {"electrons_per_atom": 4.7, "centre_eV": -1.75, "lower_mark_eV": -3.5, "upper_mark_eV": -0.5}}, "shares_within_0.3_eV_of_the_valence_band_top_percent": {"As 4p": 74, "Ca 3d": 12, "Sr 4d": 10, "As 4s": 1, "the rest": 3}, "shares_within_0.3_eV_of_the_conduction_band_bottom_percent": {"As 4p": 40, "Ca 3d": 28, "Sr 4d": 14, "As 4s": 7, "the rest": 11}, "shares_of_the_highest_filled_state_percent": {"As 4p": 79, "Ca 3d": 13, "Sr 4d": 5, "As 4s": 1, "the rest": 3}, "shares_of_the_lowest_empty_state_percent": {"As 4p": 39, "Ca 3d": 25, "Sr 4d": 14, "As 4s": 9, "the rest": 13}}, "structure": {"cell": {"a": 8.422, "b": 7.887, "c": 7.839, "beta": 113.66}, "sites": [["Sr", "4e", 0.3115, 0.1815, 0.451], ["Ca", "2a", 0, 0, 0], ["Ca", "4e", 0.2819, 0.6516, 0.2846], ["As", "4e", 0.0042, 0.1145, 0.6151], ["As", "4e", 0.3969, 0.5381, 0.6763]], "relaxed_in": "r²SCAN+rVV10", "starting_structure": "a guess, made by putting other elements into another crystal's structure, and relaxing or resizing it with learned potentials"}, "ground_state": {"method": "r²SCAN+rVV10", "program": "our DFT code", "energy_above_hull_meV_per_atom": 0, "magnetic_order": "none"}, "notes_on_the_results": {"notes": ["The remaining notes are on the crystal's structure and ground state.", "At its size, the gap in r²SCAN+rVV10 is typically 20 to 40% too narrow, by our tests, and can be under half the real one."]}, "run_times": {"this_property": ["Our DFT code, r²SCAN+rVV10 single point with density of states, 2 runs (18 atoms, 4×4×4 k-mesh, 448-point k-mesh for the density of states): 61 to 80 s each on 16 vCPUs (AMD EPYC).", "Of these, the runs added for the analysis of the shells (methods run: r²SCAN+rVV10) used 16 vCPU-minutes.", "Of these, the runs added for the analysis of the band edges (methods run: r²SCAN+rVV10) used 21 vCPU-minutes.", "A calculation may also rest on runs that weren't added for it."]}}